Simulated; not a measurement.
{"material": "Fd-3m LaPt₂(111) on Pmn2₁ Te₂SO₇(110)", "family": "metals on semiconductors and insulators", "design": {"substrate": "Te2SO7", "film": "LaPt2", "fit": 1}, "method": "One abrupt interface between two stoichiometric slabs in vacuum, at 0 K, with the film strained to the substrate. Indices are on the axes of each space group's standard setting. Each crystal was relaxed beforehand in r²SCAN+rVV10 in VASP. The learned potential PET-MAD ranked its faces and endings, and with D3 chose the arrangement, and but for magnetic metals and some other magnets set the film's thinning and inner displacements and each slab's far face, which DFT holds as they are. r²SCAN+rVV10 in our DFT code (PAW, 480 eV, dipole correction) relaxed up to 6 Å on each side of the interface, and the same atoms of each slab alone, for up to three pairs of endings. The values are those of the pair with the highest work of separation less the cost of its two cuts, which is the potential's less what the bare slabs gain in DFT. Band edges are those of the unstrained bulk crystals in HSE06, plus any spin–orbit shift from r²SCAN in VASP, lined up by the atoms' potentials in each slab's middle, and followed to the interface along any field there.", "check_against_measurements": {"summary": "The barriers were compared with published measurements on 249 pairs, whatever face was measured and with a pair's two barriers related by its measured gap, and were 0.45 eV off for electrons and 0.53 for holes (root mean square), with the largest misses on wide gaps. Their differences between two substrates under one metal beat predicting none, though for electrons only narrowly without the gaps of over 5 eV, but those between two metals on one substrate didn't: they were 0.44 eV off against 0.38, though 70% of those measured at 0.2 eV or more had the right sign. The works were compared with those of 62 pairs, mostly from liquid drops on ceramics or glass and then raised by 28% (the median by which the solid metals' calculated surface energies exceed their liquids' measured surface tensions), and were 0.76 J/m² too high on average, most of all on nitrides, SiC and diamond, and their differences were worse than predicting none (1.04 against 0.54 J/m²). The dipole is unchecked. Where two metals' barriers were calculated to differ by 0.65 eV or more, the measured difference was typically a third of that, so a ranking of metals is the calculation's, and may not hold in real contacts. The 25 electron barriers that were calculated at 0.6 eV or less, with 1.5 eV or more for holes, were 0.5 eV too low on average. About a fifth of the library was added after this comparison: most of its magnets, ordered alloys and semimetals, every crystal of over 24 atoms, and those with Pr, Nd or a noble gas. Eleven electron barriers with those metals, seven of them Cr's, were then 0.77 eV off, or 0.43 without Cr on BN, which was 2.2 eV too low. Three more were stopped unfinished.", "properties": {"electron barrier": {"bar": "missed, with an error in a change of substrate of 0.63 eV, against a bar of 0.40 and 1.31 for predicting no change", "least_change_taken_as_resolved": "0.65 eV"}, "hole barrier": {"bar": "missed, with an error in a change of substrate of 0.80 eV, against a bar of 0.40 and 1.71 for predicting no change", "least_change_taken_as_resolved": "0.8 eV"}}, "failed": {"a barrier's change between two metals on one substrate": "an error of 0.44 eV, against a bar of 0.40 and 0.38 for predicting no change", "work of separation": "an error in a change of 1.04 J/m², against a bar of 0.45 and 0.54 for predicting no change"}}, "known_limit": "Against measurements of liquid metals on crystals with a gap, this method's works of separation did worse than predicting no change. They are those of ideal, clean faces, and can be many times the measured ones, above all on diamond, SiC and nitrides.", "warnings": ["Nothing tests how far the two crystals would react in time, or whether this interface could be grown. Other faces, endings or oxygen contents can give very different values."], "caution": "Some of these results are doubtful; see the notes after them.", "substrate": {"formula": "Te2SO7", "space_group": "Pmn2_1", "lattice_lengths_A": [8.824, 6.931, 4.598], "face": "(110)", "cells_in_the_ending": 1, "outer_planes_before_relaxing": "O₂, O at 0.5 Å, TeS at 1.0 Å, TeO₂ at 1.6 Å", "on_the_relaxed_bare_face": "each element's outermost atom lies at a depth of 0.0 Å for O, 0.9 Å for Te and 1.3 Å for S", "hse06_gap_eV": 4.83, "r2scan_rvv10_gap_without_spin_orbit_coupling_eV": 4.11, "spin_orbit_coupling_included": true, "bare_ionisation_energy_eV": 8.29, "bare_electron_affinity_eV": 3.46}, "film": {"formula": "LaPt2", "space_group": "Fd-3m", "lattice_lengths_A": [7.801, 7.801, 7.801], "face": "(111)", "cells_in_the_ending": 1, "outer_planes_before_relaxing": "La, Pt₃ at 1.7 Å", "on_the_relaxed_bare_face": "each element's outermost atom lies at a depth of 0.0 Å for La and 1.5 Å for Pt", "note": "The lattice lengths are the unstrained crystal's, and the bare levels the strained film's.", "bare_work_function_eV": 2.38}, "fit": "4 cells of LaPt₂(111) on 2 of Te₂SO₇(110), with [1-21] along [001], in 103.2 Å² and 232 atoms; the film is strained by +1.7% and −3.8% in the plane and +1.2% along its normal", "values": {"electron_barrier_eV": 0.78, "hole_barrier_eV": 4.04, "work_of_separation_J_per_m2": 3.9, "shortest_distance_across_A": 2.08, "interface_dipole_eV": -1.87}, "standard_errors": {}, "definitions": {"electron_barrier_eV": "The substrate's conduction edge less the Fermi level.", "hole_barrier_eV": "The Fermi level less the substrate's valence edge.", "work_of_separation_J_per_m2": "The energy to part the interface into two relaxed slabs, with the film still strained.", "shortest_distance_across_A": "The shortest distance between an atom of the substrate and one of the film.", "interface_dipole_eV": "How far joining raises the film's levels against the substrate's, from where a common vacuum level puts them."}, "search": ["the learned potential PET-MAD, with D3's dispersion, relaxed 48 placings of 3 pairs of endings, and has a work of separation of 2.76 J/m² for this one", "Te₂SO₇ ends, before relaxing and in one cell of its face, in O₂, O at 0.5 Å, TeS at 1.0 Å, TeO₂ at 1.6 Å", "LaPt₂ ends, before relaxing and in one cell of its face, in La, Pt₃ at 1.7 Å"], "other_endings": ["in the same DFT with LaPt₂ ending in Pt, La at 0.6 Å, Pt₃ at 2.3 Å, which ranks 2.15 J/m² behind: electron barrier 1.67 eV, hole barrier 3.16 eV, dipole −1.21 eV and work of separation 1.75 J/m², with a bare work function of 3.92 eV for LaPt₂ and Pt–O nearest across (its joined cell's furthest atom, of O, moved 2.03 Å; less sure, for a rearranged joined cell)"], "bonding": "shortest distance across 2.08 Å (La–O, the film's atom first); contacts within 1.17 times their covalent radii and 0.7 Å of both atoms' shortest: La–O 20.4 per nm² at 2.08–2.74 Å, Pt–Te 5.8 per nm² at 2.67–3.15 Å, La–S 1.0 per nm² at 3.22 Å", "structure": {"cell_A": [[9.196, 0.0, 0.0], [0.0, 11.221, 0.0], [0.0, 0.0, 50.4]], "symbols": "O O O Te S O Te O O O O O O Te O S Te O O O O O O Te S O Te O O O O O O Te O S Te O O O O O O Te S O Te O O O O O O Te O S Te O O O O O O Te S O Te O O O O O O Te O S Te O O O O O O Te S O Te O O O O O O Te O S Te O O O O O O Te S O Te O O O O O O Te O S Te O O O O O O Te S O Te O O O O O O Te O S Te O O O O O O Te S O Te O O O O O O Te O S Te O O O Pt La Pt Pt Pt La Pt La Pt Pt Pt La Pt La Pt Pt Pt La Pt La Pt Pt Pt La Pt La Pt Pt Pt La Pt La Pt Pt Pt La Pt La Pt Pt Pt La Pt La Pt Pt Pt La Pt La Pt Pt Pt La Pt La Pt Pt Pt La Pt La Pt Pt Pt La Pt La Pt Pt Pt La", "substrate_atoms": 160, "positions_from_the_learned_potential_A": [[0.28, 1.24, 7.63], [1.91, 3.86, 7.26], [3.41, 10.55, 7.9], [4.96, 3.75, 8.13], [4.25, 0.35, 8.59], [0.48, 5.65, 8.77], [2.21, 8.93, 9.0], [3.87, 8.0, 8.97], [0.66, 10.86, 9.42], [3.39, 1.17, 9.5], [1.04, 3.09, 10.02], [3.0, 4.51, 10.14], [1.58, 7.55, 10.3], [4.5, 6.62, 10.3], [2.77, 9.85, 10.59], [1.92, 3.96, 10.95], [2.27, 0.39, 11.28], [1.07, 5.04, 11.52], [4.0, 0.44, 12.1], [2.37, 3.08, 12.02], [0.14, 8.0, 12.9], [1.7, 10.61, 12.96], [3.4, 6.07, 13.38], [4.58, 10.69, 13.76], [4.24, 7.16, 13.97], [0.42, 1.23, 14.37], [2.28, 4.47, 14.54], [4.0, 3.67, 14.65], [0.72, 6.54, 14.76], [3.4, 7.99, 14.89], [1.1, 9.95, 15.59], [3.02, 0.17, 15.72], [1.7, 3.04, 15.83], [4.58, 2.25, 15.95], [2.72, 5.48, 16.11], [1.94, 10.78, 16.51], [2.28, 7.25, 16.72], [1.1, 0.64, 17.1], [4.0, 7.32, 17.52], [2.43, 9.93, 17.59], [0.14, 3.72, 18.35], [1.7, 6.33, 18.41], [3.4, 1.79, 18.83], [4.58, 6.4, 19.21], [4.24, 2.88, 19.43], [0.42, 8.17, 19.82], [2.28, 0.19, 19.99], [4.0, 10.61, 20.11], [0.72, 2.26, 20.21], [3.4, 3.71, 20.34], [1.1, 5.66, 21.04], [3.02, 7.11, 21.17], [1.7, 9.98, 21.28], [4.58, 9.19, 21.4], [2.72, 1.2, 21.56], [1.94, 6.5, 21.96], [2.28, 2.97, 22.17], [1.1, 7.58, 22.55], [4.0, 3.04, 22.97], [2.43, 5.65, 23.04], [9.12, 0.54, 24.4], [1.73, 2.51, 24.14], [3.39, 9.89, 25.37], [4.57, 2.91, 24.87], [4.02, 11.01, 26.13], [0.11, 4.84, 24.63], [1.83, 8.41, 25.73], [3.49, 7.34, 25.49], [0.38, 10.11, 26.2], [3.07, 0.59, 26.89], [1.74, 3.59, 26.56], [1.98, 4.8, 28.61], [0.9, 6.76, 26.59], [4.17, 5.86, 26.4], [2.13, 8.81, 27.55], [1.33, 3.66, 27.94], [1.1, 9.94, 28.8], [9.01, 3.9, 28.0], [2.72, 10.33, 29.7], [1.59, 2.41, 28.71], [4.88, 1.24, 7.63], [6.51, 3.86, 7.26], [8.01, 10.55, 7.9], [0.36, 3.75, 8.13], [8.85, 0.35, 8.59], [5.08, 5.65, 8.77], [6.81, 8.93, 9.0], [8.47, 8.0, 8.97], [5.26, 10.86, 9.42], [7.98, 1.17, 9.5], [5.64, 3.09, 10.02], [7.6, 4.51, 10.14], [6.18, 7.55, 10.3], [9.1, 6.62, 10.3], [7.36, 9.85, 10.59], [6.52, 3.96, 10.95], [6.87, 0.39, 11.28], [5.67, 5.04, 11.52], [8.59, 0.44, 12.1], [6.97, 3.08, 12.02], [4.73, 8.0, 12.9], [6.3, 10.61, 12.96], [8.0, 6.07, 13.38], [9.18, 10.69, 13.76], [8.83, 7.16, 13.97], [5.02, 1.23, 14.37], [6.88, 4.47, 14.54], [8.6, 3.67, 14.65], [5.32, 6.54, 14.76], [8.0, 7.99, 14.89], [5.7, 9.95, 15.59], [7.62, 0.17, 15.72], [6.3, 3.04, 15.83], [9.18, 2.25, 15.95], [7.31, 5.48, 16.11], [6.54, 10.78, 16.51], [6.88, 7.25, 16.72], [5.7, 0.64, 17.1], [8.6, 7.32, 17.52], [7.03, 9.93, 17.59], [4.73, 3.72, 18.35], [6.3, 6.33, 18.41], [8.0, 1.79, 18.83], [9.18, 6.4, 19.21], [8.83, 2.88, 19.43], [5.02, 8.17, 19.82], [6.88, 0.19, 19.99], [8.6, 10.61, 20.11], [5.32, 2.26, 20.21], [8.0, 3.71, 20.34], [5.7, 5.66, 21.04], [7.62, 7.11, 21.17], [6.3, 9.98, 21.28], [9.18, 9.19, 21.4], [7.31, 1.2, 21.56], [6.54, 6.5, 21.96], [6.88, 2.97, 22.17], [5.7, 7.58, 22.55], [8.6, 3.04, 22.97], [7.03, 5.65, 23.04], [4.76, 0.56, 25.06], [6.29, 2.58, 24.16], [7.47, 10.17, 24.97], [9.18, 2.78, 24.78], [8.54, 11.02, 25.59], [4.68, 4.97, 24.84], [6.54, 8.46, 25.88], [7.98, 7.43, 24.97], [5.03, 10.45, 27.12], [8.02, 0.66, 26.61], [4.5, 2.95, 28.27], [6.34, 3.49, 26.7], [5.86, 6.6, 26.74], [8.49, 5.91, 25.97], [7.52, 8.51, 27.44], [5.97, 3.27, 28.09], [5.0, 7.92, 29.73], [6.26, 4.46, 28.93], [0.42, 8.33, 29.5], [6.7, 2.06, 28.61], [0.41, 10.66, 43.14], [6.59, 10.66, 42.86], [8.89, 3.65, 40.92], [8.91, 0.84, 40.92], [6.6, 2.22, 40.91], [6.62, 10.66, 39.3], [8.18, 2.24, 38.67], [0.54, 10.65, 38.1], [7.43, 0.83, 36.43], [7.44, 9.25, 36.42], [0.54, 2.23, 36.42], [0.62, 10.57, 34.7], [6.66, 10.57, 34.12], [8.29, 2.2, 33.6], [5.96, 9.35, 31.77], [6.01, 0.91, 31.87], [8.27, 10.78, 31.9], [8.57, 2.48, 30.07], [0.41, 5.05, 43.14], [6.59, 5.05, 42.86], [8.89, 9.26, 40.92], [8.91, 6.45, 40.92], [6.6, 7.83, 40.91], [6.62, 5.05, 39.3], [8.18, 7.85, 38.67], [0.54, 5.04, 38.1], [7.43, 6.44, 36.43], [7.44, 3.64, 36.42], [0.54, 7.84, 36.42], [0.51, 5.12, 34.74], [6.72, 5.15, 34.17], [8.23, 7.89, 33.2], [5.96, 3.57, 32.1], [6.05, 6.4, 31.84], [8.29, 4.9, 31.83], [8.05, 6.71, 29.37], [5.01, 2.25, 43.14], [1.99, 2.25, 42.86], [4.29, 6.45, 40.92], [4.31, 3.65, 40.92], [2.0, 5.03, 40.91], [2.02, 2.24, 39.3], [3.59, 5.04, 38.67], [5.14, 2.24, 38.1], [2.84, 3.64, 36.43], [2.85, 0.83, 36.42], [5.14, 5.03, 36.42], [5.11, 2.09, 34.71], [2.18, 2.19, 34.18], [3.69, 5.02, 33.64], [1.28, 0.91, 31.94], [1.42, 3.66, 32.04], [3.67, 2.22, 31.77], [3.92, 4.65, 30.11], [5.01, 7.86, 43.14], [1.99, 7.86, 42.86], [4.29, 0.84, 40.92], [4.31, 9.26, 40.92], [2.0, 10.64, 40.91], [2.02, 7.85, 39.3], [3.59, 10.65, 38.67], [5.14, 7.85, 38.1], [2.84, 9.25, 36.43], [2.85, 6.45, 36.42], [5.14, 10.64, 36.42], [5.16, 7.96, 34.7], [2.14, 7.85, 34.2], [3.6, 10.62, 32.92], [1.32, 6.33, 32.05], [1.26, 9.23, 32.02], [3.62, 7.65, 31.99], [4.68, 0.38, 29.27]], "relaxed_positions_A": [[0.28, 1.24, 7.63], [1.91, 3.86, 7.26], [3.41, 10.55, 7.9], [4.96, 3.75, 8.13], [4.25, 0.35, 8.59], [0.48, 5.65, 8.77], [2.21, 8.93, 9.0], [3.87, 8.0, 8.97], [0.66, 10.86, 9.42], [3.39, 1.17, 9.5], [1.04, 3.09, 10.02], [3.0, 4.51, 10.14], [1.58, 7.55, 10.3], [4.5, 6.62, 10.3], [2.77, 9.85, 10.59], [1.92, 3.96, 10.95], [2.27, 0.39, 11.28], [1.07, 5.04, 11.52], [4.0, 0.44, 12.1], [2.37, 3.08, 12.02], [0.14, 8.0, 12.9], [1.7, 10.61, 12.96], [3.4, 6.07, 13.38], [4.58, 10.69, 13.76], [4.24, 7.16, 13.97], [0.42, 1.23, 14.37], [2.28, 4.47, 14.54], [4.0, 3.67, 14.65], [0.72, 6.54, 14.76], [3.4, 7.99, 14.89], [1.1, 9.95, 15.59], [3.02, 0.17, 15.72], [1.7, 3.04, 15.83], [4.58, 2.25, 15.95], [2.72, 5.48, 16.11], [1.94, 10.78, 16.51], [2.28, 7.25, 16.72], [1.1, 0.64, 17.1], [4.0, 7.32, 17.52], [2.43, 9.93, 17.59], [0.14, 3.72, 18.35], [1.7, 6.33, 18.41], [3.4, 1.79, 18.83], [4.58, 6.4, 19.21], [4.24, 2.88, 19.43], [0.42, 8.17, 19.82], [2.28, 0.19, 19.99], [4.0, 10.61, 20.11], [0.72, 2.26, 20.21], [3.4, 3.71, 20.34], [1.1, 5.66, 21.04], [3.02, 7.11, 21.17], [1.7, 9.98, 21.28], [4.58, 9.19, 21.4], [2.72, 1.2, 21.56], [1.94, 6.5, 21.96], [2.28, 2.97, 22.17], [1.1, 7.58, 22.55], [4.0, 3.04, 22.97], [2.43, 5.65, 23.04], [8.7, 0.27, 24.31], [1.66, 1.84, 23.7], [3.06, 9.74, 24.74], [4.57, 2.59, 24.77], [3.63, 10.93, 25.4], [1.24, 4.14, 24.74], [1.57, 8.09, 26.0], [3.06, 6.9, 25.37], [-0.23, 10.07, 26.3], [2.68, 0.59, 26.04], [1.61, 3.25, 27.4], [2.03, 5.12, 28.92], [0.58, 6.34, 26.53], [3.77, 5.48, 26.39], [2.24, 8.42, 27.61], [1.26, 3.88, 28.64], [-0.03, 10.92, 30.5], [8.97, 4.19, 28.7], [4.45, 11.16, 29.5], [1.47, 3.0, 29.85], [4.88, 1.24, 7.63], [6.51, 3.86, 7.26], [8.01, 10.55, 7.9], [0.36, 3.75, 8.13], [8.85, 0.35, 8.59], [5.08, 5.65, 8.77], [6.81, 8.93, 9.0], [8.47, 8.0, 8.97], [5.26, 10.86, 9.42], [7.98, 1.17, 9.5], [5.64, 3.09, 10.02], [7.6, 4.51, 10.14], [6.18, 7.55, 10.3], [9.1, 6.62, 10.3], [7.36, 9.85, 10.59], [6.52, 3.96, 10.95], [6.87, 0.39, 11.28], [5.67, 5.04, 11.52], [8.59, 0.44, 12.1], [6.97, 3.08, 12.02], [4.73, 8.0, 12.9], [6.3, 10.61, 12.96], [8.0, 6.07, 13.38], [9.18, 10.69, 13.76], [8.83, 7.16, 13.97], [5.02, 1.23, 14.37], [6.88, 4.47, 14.54], [8.6, 3.67, 14.65], [5.32, 6.54, 14.76], [8.0, 7.99, 14.89], [5.7, 9.95, 15.59], [7.62, 0.17, 15.72], [6.3, 3.04, 15.83], [9.18, 2.25, 15.95], [7.31, 5.48, 16.11], [6.54, 10.78, 16.51], [6.88, 7.25, 16.72], [5.7, 0.64, 17.1], [8.6, 7.32, 17.52], [7.03, 9.93, 17.59], [4.73, 3.72, 18.35], [6.3, 6.33, 18.41], [8.0, 1.79, 18.83], [9.18, 6.4, 19.21], [8.83, 2.88, 19.43], [5.02, 8.17, 19.82], [6.88, 0.19, 19.99], [8.6, 10.61, 20.11], [5.32, 2.26, 20.21], [8.0, 3.71, 20.34], [5.7, 5.66, 21.04], [7.62, 7.11, 21.17], [6.3, 9.98, 21.28], [9.18, 9.19, 21.4], [7.31, 1.2, 21.56], [6.54, 6.5, 21.96], [6.88, 2.97, 22.17], [5.7, 7.58, 22.55], [8.6, 3.04, 22.97], [7.03, 5.65, 23.04], [4.37, 0.49, 24.28], [6.31, 2.45, 24.06], [7.09, 9.81, 24.74], [9.42, 2.52, 24.75], [8.03, 10.79, 25.44], [4.62, 4.63, 24.92], [5.98, 8.24, 25.71], [7.52, 7.18, 25.55], [4.68, 10.48, 26.36], [7.25, 0.53, 26.24], [4.36, 3.21, 29.14], [5.89, 3.72, 27.32], [5.25, 6.51, 26.89], [8.92, 5.6, 24.88], [6.52, 8.7, 27.42], [5.77, 3.37, 28.74], [4.75, 7.74, 30.64], [6.39, 4.44, 29.59], [-0.94, 7.32, 29.6], [6.55, 2.12, 29.03], [0.01, 10.66, 44.07], [6.19, 10.66, 43.79], [8.49, 3.64, 41.84], [8.51, 0.84, 41.84], [6.2, 2.22, 41.84], [6.22, 10.65, 40.23], [7.78, 2.23, 39.6], [0.14, 10.65, 39.03], [7.03, 0.83, 37.36], [7.04, 9.24, 37.35], [0.14, 2.22, 37.34], [0.34, 10.42, 35.44], [6.44, 10.65, 35.08], [7.85, 2.24, 34.53], [5.56, 9.37, 32.82], [5.59, 0.9, 32.9], [7.87, 10.76, 32.85], [8.25, 2.9, 30.79], [0.01, 5.05, 44.07], [6.19, 5.05, 43.79], [8.49, 9.25, 41.84], [8.51, 6.45, 41.84], [6.2, 7.83, 41.84], [6.22, 5.04, 40.23], [7.78, 7.84, 39.6], [0.14, 5.04, 39.03], [7.03, 6.44, 37.36], [7.04, 3.63, 37.35], [0.14, 7.83, 37.34], [-0.04, 5.47, 35.54], [6.22, 5.03, 35.11], [8.01, 7.83, 31.63], [5.64, 3.54, 32.9], [5.51, 6.26, 32.82], [7.9, 5.0, 32.92], [7.59, 6.23, 27.95], [4.61, 2.24, 44.07], [1.59, 2.24, 43.79], [3.89, 6.45, 41.84], [3.91, 3.64, 41.84], [1.6, 5.02, 41.84], [1.62, 2.23, 40.23], [3.18, 5.04, 39.6], [4.74, 2.23, 39.03], [2.43, 3.63, 37.36], [2.45, 0.83, 37.35], [4.74, 5.03, 37.34], [4.53, 1.74, 35.5], [1.63, 2.22, 35.11], [3.29, 5.02, 34.6], [0.91, 1.01, 32.84], [1.04, 3.74, 32.95], [3.29, 2.31, 32.89], [3.35, 4.59, 30.95], [4.61, 7.85, 44.07], [1.59, 7.85, 43.79], [3.89, 0.84, 41.84], [3.91, 9.25, 41.84], [1.6, 10.63, 41.84], [1.62, 7.84, 40.23], [3.18, 10.65, 39.6], [4.74, 7.84, 39.03], [2.43, 9.24, 37.36], [2.45, 6.44, 37.35], [4.74, 10.64, 37.34], [4.97, 8.11, 35.36], [1.86, 7.84, 35.11], [3.3, 10.83, 31.23], [1.06, 6.38, 32.96], [1.08, 9.33, 32.97], [3.27, 7.8, 32.85], [6.21, -0.39, 28.41]], "largest_force_eV_per_A": 0.169}, "notes_on_the_results": {"warnings": ["The joined cell has rearranged, moving an atom of Te in Te₂SO₇ by 4.3 Å and an atom of La in LaPt₂ by 4.0 Å, and another search could end elsewhere.", "The crystals have begun to react or mix, and the values include that. These atoms have lost at least half of their shortest bonds to their own crystal, and are bonded to the other: 2 Te of Te₂SO₇ (from O to Pt), 3 O of Te₂SO₇ (from Te to La) and 4 La of LaPt₂ (from Pt to O).", "In the joined cell, through much of the slab of LaPt₂, some distances between neighbours have changed by about 0.4 Å beyond any strain, so it may no longer have the structure that is named."]}, "run_times": ["structure search with the learned potential PET-MAD and D3 (232 atoms): 1,237 s on 16 vCPUs (Intel Xeon).", "r²SCAN+rVV10 potentials and edges of a bulk crystal in our DFT code (20 atoms): 8 s on 16 vCPUs (AMD EPYC).", "HSE06 band edges of a bulk crystal in our DFT code (20 atoms): 12 s on 16 vCPUs (Intel Xeon).", "r²SCAN+rVV10 relaxation of a slab in our DFT code, 4 runs (160 to 232 atoms): 299 to 3,657 s each on 16 vCPUs (AMD EPYC, Intel Xeon).", "r²SCAN+rVV10 single point of a slab in our DFT code, 2 runs (232 atoms): 309 to 375 s each on 60 vCPUs (AMD EPYC, Intel Xeon).", "r²SCAN+rVV10 single point of a slab in our DFT code (160 atoms): 249 s on 16 vCPUs (Intel Xeon).", "r²SCAN+rVV10 relaxation of a slab in our DFT code, 2 runs (72 atoms): 292 to 564 s each on 16 vCPUs (AMD EPYC, Intel Xeon).", "r²SCAN+rVV10 single point of a slab in our DFT code, 2 runs (72 atoms): 690 to 753 s each on 16 vCPUs (Intel Xeon)."]}